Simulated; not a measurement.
{"material": "Pnma Pt₃Ge₂(100) on R-3m BaGeF₆(10-10)", "family": "metals on semiconductors and insulators", "design": {"substrate": "BaGeF6", "film": "Pt3Ge2", "fit": 1}, "method": "One abrupt interface between two stoichiometric slabs in vacuum, at 0 K, with the film strained to the substrate. Indices are on the axes of each space group's standard setting. Each crystal was relaxed beforehand in r²SCAN+rVV10 in VASP. The learned potential PET-MAD ranked its faces and endings, and with D3 chose the arrangement, and but for magnetic metals and some other magnets set the film's thinning and inner displacements and each slab's far face, which DFT holds as they are. r²SCAN+rVV10 in our DFT code (PAW, 480 eV, dipole correction) relaxed up to 6 Å on each side of the interface, and the same atoms of each slab alone, for up to three pairs of endings. The values are those of the pair with the highest work of separation less the cost of its two cuts, which is the potential's less what the bare slabs gain in DFT. Band edges are those of the unstrained bulk crystals in HSE06, plus any spin–orbit shift from r²SCAN in VASP, lined up by the atoms' potentials in each slab's middle, and followed to the interface along any field there.", "check_against_measurements": {"summary": "The barriers were compared with published measurements on 249 pairs, whatever face was measured and with a pair's two barriers related by its measured gap, and were 0.45 eV off for electrons and 0.53 for holes (root mean square), with the largest misses on wide gaps. Their differences between two substrates under one metal beat predicting none, though for electrons only narrowly without the gaps of over 5 eV, but those between two metals on one substrate didn't: they were 0.44 eV off against 0.38, though 70% of those measured at 0.2 eV or more had the right sign. The works were compared with those of 62 pairs, mostly from liquid drops on ceramics or glass and then raised by 28% (the median by which the solid metals' calculated surface energies exceed their liquids' measured surface tensions), and were 0.76 J/m² too high on average, most of all on nitrides, SiC and diamond, and their differences were worse than predicting none (1.04 against 0.54 J/m²). The dipole is unchecked. Where two metals' barriers were calculated to differ by 0.65 eV or more, the measured difference was typically a third of that, so a ranking of metals is the calculation's, and may not hold in real contacts. The 25 electron barriers that were calculated at 0.6 eV or less, with 1.5 eV or more for holes, were 0.5 eV too low on average. About a fifth of the library was added after this comparison: most of its magnets, ordered alloys and semimetals, every crystal of over 24 atoms, and those with Pr, Nd or a noble gas. Eleven electron barriers with those metals, seven of them Cr's, were then 0.77 eV off, or 0.43 without Cr on BN, which was 2.2 eV too low. Three more were stopped unfinished.", "properties": {"electron barrier": {"bar": "missed, with an error in a change of substrate of 0.63 eV, against a bar of 0.40 and 1.31 for predicting no change", "least_change_taken_as_resolved": "0.65 eV"}, "hole barrier": {"bar": "missed, with an error in a change of substrate of 0.80 eV, against a bar of 0.40 and 1.71 for predicting no change", "least_change_taken_as_resolved": "0.8 eV"}}, "failed": {"a barrier's change between two metals on one substrate": "an error of 0.44 eV, against a bar of 0.40 and 0.38 for predicting no change", "work of separation": "an error in a change of 1.04 J/m², against a bar of 0.45 and 0.54 for predicting no change"}}, "known_limit": "Against measurements of liquid metals on crystals with a gap, this method's works of separation did worse than predicting no change. They are those of ideal, clean faces, and can be many times the measured ones, above all on diamond, SiC and nitrides.", "warnings": ["Only those faces of Pt₃Ge₂ that have small cells were tried, so it may have one of lower energy.", "Nothing tests how far the two crystals would react in time, or whether this interface could be grown. Other faces, endings or oxygen contents can give very different values."], "caution": "Some of these results are doubtful; see the notes after them.", "substrate": {"formula": "BaGeF6", "space_group": "R-3m", "lattice_lengths_A": [7.271, 7.271, 7.058], "face": "(10-10)", "cells_in_the_ending": 1, "outer_planes_before_relaxing": "F, F₂ at 0.7 Å, BaGe at 1.4 Å, F₃ at 2.1 Å (the cut goes through a plane of F₃, and leaves it partly filled, with F)", "on_the_relaxed_bare_face": "each element's outermost atom lies at a depth of 0.0 Å for F, 1.3 Å for Ge and 1.5 Å for Ba", "hse06_gap_eV": 8.56, "r2scan_rvv10_gap_without_spin_orbit_coupling_eV": 7.0, "spin_orbit_coupling_included": true, "bare_ionisation_energy_eV": 10.79, "bare_electron_affinity_eV": 2.23}, "film": {"formula": "Pt3Ge2", "space_group": "Pnma", "lattice_lengths_A": [12.284, 7.568, 6.879], "face": "(100)", "cells_in_the_ending": 1, "outer_planes_before_relaxing": "Pt₄, Ge₄ at 1.1 Å, Pt₄ at 2.2 Å", "on_the_relaxed_bare_face": "each element's outermost atom lies at a depth of 0.0 Å for Pt and 0.7 Å for Ge", "note": "The lattice lengths are the unstrained crystal's, and the bare levels the strained film's.", "bare_work_function_eV": 5.08}, "fit": "1 cell of Pt₃Ge₂(100) on 1 of BaGeF₆(10-10), with [001] along [0001], in 51.3 Å² and 112 atoms; the film is strained by +2.6% and −3.9% in the plane and +1.7% along its normal", "values": {"electron_barrier_eV": 2.55, "hole_barrier_eV": 6.0, "work_of_separation_J_per_m2": 0.4, "shortest_distance_across_A": 2.63, "interface_dipole_eV": 0.29}, "standard_errors": {}, "definitions": {"electron_barrier_eV": "The substrate's conduction edge less the Fermi level.", "hole_barrier_eV": "The Fermi level less the substrate's valence edge.", "work_of_separation_J_per_m2": "The energy to part the interface into two relaxed slabs, with the film still strained.", "shortest_distance_across_A": "The shortest distance between an atom of the substrate and one of the film.", "interface_dipole_eV": "How far joining raises the film's levels against the substrate's, from where a common vacuum level puts them."}, "search": ["the learned potential PET-MAD, with D3's dispersion, relaxed 32 placings of 2 pairs of endings, and has a work of separation of 0.46 J/m² for this one", "BaGeF₆ ends, before relaxing and in one cell of its face, in F, F₂ at 0.7 Å, BaGe at 1.4 Å, F₃ at 2.1 Å (the cut goes through a plane of F₃, and leaves it partly filled, with F)", "Pt₃Ge₂ ends, before relaxing and in one cell of its face, in Pt₄, Ge₄ at 1.1 Å, Pt₄ at 2.2 Å"], "other_endings": ["in the same DFT with Pt₃Ge₂ ending in Pt₂, Ge₄ at 0.4 Å, Pt₂ at 0.8 Å, Pt₄ at 2.4 Å, which ranks 0.09 J/m² behind: electron barrier 2.57 eV, hole barrier 5.98 eV, dipole +0.24 eV and work of separation 0.28 J/m², with a bare work function of 5.05 eV for Pt₃Ge₂ and Pt–F nearest across (its joined cell's furthest atom, of Pt, moved 0.26 Å)"], "bonding": "shortest distance across 2.63 Å (Pt–F, the film's atom first); contacts within 1.17 times their covalent radii and 0.7 Å of both atoms' shortest: Ge–Ba 1.9 per nm² at 3.68 Å, Pt–Ba 3.9 per nm² at 3.80–3.81 Å", "structure": {"cell_A": [[7.058, 0.0, 0.0], [0.0, 7.271, 0.0], [0.0, 0.0, 46.08]], "symbols": "F F F Ba Ge F F F F F F Ba Ge F F F F F F Ba Ge F F F F F F Ba Ge F F F F F F Ba Ge F F F F F F Ba Ge F F F F F F Ba Ge F F F F F F Ba Ge F F F F F F Ba Ge F F F Pt Pt Ge Ge Ge Ge Pt Pt Pt Pt Pt Pt Ge Ge Ge Ge Pt Pt Pt Pt Pt Pt Ge Ge Ge Ge Pt Pt Pt Pt Pt Pt Ge Ge Ge Ge Pt Pt Pt Pt", "substrate_atoms": 72, "positions_from_the_learned_potential_A": [[4.66, 7.27, 7.04], [6.94, 1.23, 7.72], [6.95, 6.05, 7.71], [2.26, 0.0, 8.58], [5.84, 0.0, 8.38], [0.05, 3.64, 9.19], [4.77, 5.99, 9.15], [4.76, 1.27, 9.16], [2.27, 4.87, 9.75], [2.27, 2.41, 9.74], [6.87, 0.0, 9.91], [4.77, 3.64, 10.58], [1.19, 3.64, 10.53], [2.44, 0.0, 11.27], [0.18, 2.38, 11.33], [0.18, 4.9, 11.34], [4.59, 1.24, 11.98], [4.6, 6.03, 11.98], [2.34, 3.64, 11.92], [7.04, 0.0, 12.66], [3.52, 7.27, 12.72], [4.8, 3.64, 13.36], [2.45, 6.02, 13.43], [2.45, 1.25, 13.43], [6.96, 4.89, 14.08], [6.96, 2.38, 14.08], [4.61, 0.0, 14.15], [2.35, 3.64, 14.81], [5.88, 3.64, 14.81], [0.1, 0.0, 15.46], [4.8, 2.38, 15.53], [4.8, 4.89, 15.53], [2.26, 1.25, 16.18], [2.26, 6.02, 16.18], [6.96, 3.64, 16.25], [4.71, 0.0, 16.9], [1.18, 0.0, 16.9], [2.45, 3.64, 17.56], [0.1, 6.02, 17.63], [0.1, 1.25, 17.63], [4.61, 4.89, 18.28], [4.61, 2.38, 18.28], [2.26, 0.0, 18.35], [0.0, 3.64, 19.0], [3.53, 3.64, 19.0], [4.8, 0.0, 19.65], [2.45, 2.38, 19.73], [2.45, 4.89, 19.73], [6.96, 1.25, 20.38], [6.96, 6.02, 20.38], [4.61, 3.64, 20.45], [2.36, 0.0, 21.06], [5.89, 7.27, 21.08], [0.05, 3.64, 21.94], [4.81, 6.03, 21.84], [4.82, 1.24, 21.84], [2.2, 4.91, 22.53], [2.21, 2.38, 22.51], [6.97, 7.27, 22.54], [4.67, 3.64, 23.15], [1.2, 3.64, 23.32], [2.49, 0.02, 23.92], [0.14, 2.4, 24.12], [0.13, 4.86, 24.14], [4.64, 1.28, 24.65], [4.64, 6.0, 24.64], [2.37, 3.63, 24.66], [0.06, 7.27, 25.21], [3.57, 7.27, 25.36], [2.49, 6.04, 26.11], [2.49, 1.22, 26.14], [4.73, 7.26, 26.75], [3.55, 7.25, 39.04], [6.46, 7.24, 39.03], [1.48, 5.7, 38.74], [1.48, 1.52, 38.74], [5.01, 5.19, 38.57], [5.01, 2.03, 38.57], [2.93, 3.61, 38.41], [0.01, 3.61, 38.39], [3.24, 1.41, 36.72], [3.24, 5.82, 36.71], [6.82, 1.4, 36.69], [6.81, 5.82, 36.7], [3.23, 3.61, 35.68], [6.79, 3.61, 35.64], [5.01, 7.25, 35.55], [1.51, 7.25, 35.49], [4.99, 2.21, 34.45], [5.0, 5.01, 34.45], [1.51, 2.21, 34.43], [1.5, 5.01, 34.43], [4.86, 7.25, 32.91], [1.68, 7.25, 32.88], [6.79, 5.59, 32.53], [6.79, 1.64, 32.52], [3.27, 5.27, 32.46], [3.26, 1.95, 32.45], [5.19, 3.62, 32.04], [1.36, 3.61, 32.01], [5.05, 1.35, 30.54], [5.06, 5.88, 30.53], [1.43, 1.35, 30.51], [1.43, 5.88, 30.51], [5.0, 3.62, 29.39], [1.51, 3.61, 29.35], [3.25, 7.24, 29.36], [6.77, 7.25, 29.16], [3.28, 2.21, 28.44], [3.27, 5.01, 28.43], [6.77, 2.25, 28.4], [6.78, 4.98, 28.39]], "relaxed_positions_A": [[4.66, 7.27, 7.04], [6.94, 1.23, 7.72], [6.95, 6.05, 7.71], [2.26, 0.0, 8.58], [5.84, 0.0, 8.38], [0.05, 3.64, 9.19], [4.77, 5.99, 9.15], [4.76, 1.27, 9.16], [2.27, 4.87, 9.75], [2.27, 2.41, 9.74], [6.87, 0.0, 9.91], [4.77, 3.64, 10.58], [1.19, 3.64, 10.53], [2.44, 0.0, 11.27], [0.18, 2.38, 11.33], [0.18, 4.9, 11.34], [4.59, 1.24, 11.98], [4.6, 6.03, 11.98], [2.34, 3.64, 11.92], [7.04, 0.0, 12.66], [3.52, 7.27, 12.72], [4.8, 3.64, 13.36], [2.45, 6.02, 13.43], [2.45, 1.25, 13.43], [6.96, 4.89, 14.08], [6.96, 2.38, 14.08], [4.61, 0.0, 14.15], [2.35, 3.64, 14.81], [5.88, 3.64, 14.81], [0.1, 0.0, 15.46], [4.8, 2.38, 15.53], [4.8, 4.89, 15.53], [2.26, 1.25, 16.18], [2.26, 6.02, 16.18], [6.96, 3.64, 16.25], [4.71, 0.0, 16.9], [1.18, 0.0, 16.9], [2.45, 3.64, 17.56], [0.1, 6.02, 17.63], [0.1, 1.25, 17.63], [4.61, 4.89, 18.28], [4.61, 2.38, 18.28], [2.26, 0.0, 18.35], [0.0, 3.64, 19.0], [3.53, 3.64, 19.0], [4.8, 0.0, 19.65], [2.45, 2.38, 19.73], [2.45, 4.89, 19.73], [6.96, 1.25, 20.38], [6.96, 6.02, 20.38], [4.61, 3.64, 20.45], [2.35, -0.0, 21.11], [5.88, 7.27, 21.09], [0.04, 3.63, 21.88], [4.81, 6.02, 21.81], [4.81, 1.25, 21.81], [2.2, 4.89, 22.47], [2.2, 2.38, 22.47], [6.95, 7.27, 22.54], [4.67, 3.63, 23.19], [1.18, 3.64, 23.28], [2.48, -0.01, 23.84], [0.12, 2.4, 24.06], [0.12, 4.87, 24.06], [4.63, 1.27, 24.56], [4.62, 5.99, 24.55], [2.34, 3.63, 24.61], [0.05, 7.27, 25.27], [3.56, 7.27, 25.29], [2.48, 6.03, 26.01], [2.48, 1.23, 26.02], [4.71, 7.27, 26.66], [3.57, 7.26, 38.92], [6.48, 7.26, 38.91], [1.5, 5.71, 38.62], [1.5, 1.53, 38.62], [5.03, 5.2, 38.45], [5.03, 2.04, 38.45], [2.95, 3.62, 38.29], [0.02, 3.62, 38.27], [3.26, 1.42, 36.59], [3.26, 5.83, 36.59], [6.83, 1.41, 36.57], [6.83, 5.83, 36.58], [3.25, 3.62, 35.56], [6.81, 3.62, 35.52], [5.03, 7.26, 35.42], [1.53, 7.26, 35.37], [5.01, 2.23, 34.33], [5.02, 5.03, 34.33], [1.53, 2.22, 34.3], [1.52, 5.03, 34.31], [4.8, 7.26, 32.79], [1.75, 7.26, 32.76], [6.8, 5.63, 32.4], [6.8, 1.62, 32.4], [3.27, 5.25, 32.26], [3.27, 1.99, 32.26], [5.26, 3.62, 31.92], [1.29, 3.62, 31.89], [5.08, 1.35, 30.42], [5.08, 5.9, 30.42], [1.47, 1.35, 30.4], [1.47, 5.9, 30.4], [5.02, 3.63, 29.3], [1.52, 3.62, 29.25], [3.28, 7.26, 29.24], [6.83, 7.26, 28.94], [3.29, 2.24, 28.31], [3.29, 5.01, 28.31], [6.79, 2.27, 28.3], [6.79, 4.98, 28.3]], "largest_force_eV_per_A": 0.098}, "notes_on_the_results": {"warnings": ["BaGeF₆'s bare levels, and so the dipole, are those of its partly filled plane, and may be far from a real surface's. So may the line-up, where the crystals hardly bond."]}, "run_times": ["structure search with the learned potential PET-MAD and D3 (112 atoms): 441 s on 16 vCPUs (AMD EPYC).", "r²SCAN+rVV10 potentials and edges of a bulk crystal in our DFT code (8 atoms): 5 s on 16 vCPUs (AMD EPYC).", "HSE06 band edges of a bulk crystal in our DFT code (8 atoms): 10 s on 16 vCPUs (Intel Xeon).", "r²SCAN+rVV10 relaxation of a slab in our DFT code, 5 runs (40 to 112 atoms): 33 to 363 s each on 16 vCPUs (AMD EPYC).", "r²SCAN+rVV10 single point of a slab in our DFT code, 2 runs (112 atoms): 241 to 324 s each on 60 vCPUs (Intel Xeon).", "r²SCAN+rVV10 single point of a slab in our DFT code, 3 runs (40 to 72 atoms): 69 to 119 s each on 16 vCPUs (AMD EPYC)."]}